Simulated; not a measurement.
{"material": "LaSn3", "structure_type": "space group Pm-3m", "space_group": "Pm-3m (221)", "method": "Plane-wave PAW DFT in our DFT code, on a perfect, fully ordered crystal. r²SCAN, PBEsol and RPBE each relaxed it at 0 K within its space group, and searched its primitive cell for a lower electronic or magnetic state. Each keeps its own lattice. The main method is r²SCAN, whose lattice and moments any further method takes, with no such search. Spin–orbit coupling is left out unless it's named. The values are thermal means at 295 K over the interpolated bands' Fermi surface, of both spins. ρλ is the resistivity times the mean free path if every state has the same path, and at equal specularity and reflection a lower one usually means that walls and grain boundaries cost less. Its mean is that of the mean conductivity. The ballistic conductance is per area of the named plane. Sheets are counted in the double-zone scheme where the space group sticks bands together. VASP's values are at 0 K, by linear tetrahedra on its own bands. These values have no lab check of their own.", "conventional_cell_by_method": {"r²SCAN": {"a_A": 4.8009}, "PBEsol": {"a_A": 4.7338}, "RPBE": {"a_A": 4.8644}}, "primitive_cell_in_r²SCAN": {"vectors_A": [[4.8009, 0.0, 0.0], [0.0, 4.8009, 0.0], [0.0, 0.0, 4.8009]], "fractional_sites": [["La", 0.0, 0.0, 0.0], ["Sn", 0.0, 0.5, 0.5], ["Sn", 0.5, 0.0, 0.5], ["Sn", 0.5, 0.5, 0.0]]}, "doubts": ["Some of these results are doubtful; see the notes after them."], "by_method": {"r²SCAN": {"rho_lambda_1e-16_ohm_m2": 9.55, "ballistic_conductance_1e15_S_m2": {"(001)": 0.793, "(110)": 0.774, "(111)": 0.77, "mean over all planes": 0.785}, "area_of_both_spins_per_A2": 32.0, "mean_speed_1e5_m_s": 10.1, "states_per_eV_and_atom": 0.625}, "PBEsol": {"rho_lambda_1e-16_ohm_m2": 9.3, "ballistic_conductance_1e15_S_m2": {"(001)": 0.815, "(110)": 0.797, "(111)": 0.794, "mean over all planes": 0.807}, "area_of_both_spins_per_A2": 32.9, "mean_speed_1e5_m_s": 9.47, "states_per_eV_and_atom": 0.666}, "RPBE": {"rho_lambda_1e-16_ohm_m2": 9.97, "ballistic_conductance_1e15_S_m2": {"(001)": 0.76, "(110)": 0.743, "(111)": 0.739, "mean over all planes": 0.752}, "area_of_both_spins_per_A2": 30.7, "mean_speed_1e5_m_s": 9.15, "states_per_eV_and_atom": 0.693}, "r²SCAN with spin–orbit coupling": {"rho_lambda_1e-16_ohm_m2": 10.3, "ballistic_conductance_1e15_S_m2": {"(001)": 0.74, "(110)": 0.722, "(111)": 0.716, "mean over all planes": 0.731}, "area_of_both_spins_per_A2": 29.8, "mean_speed_1e5_m_s": 9.54, "states_per_eV_and_atom": 0.659}, "LAK": {"rho_lambda_1e-16_ohm_m2": 9.4, "ballistic_conductance_1e15_S_m2": {"(001)": 0.809, "(110)": 0.786, "(111)": 0.781, "mean over all planes": 0.798}, "area_of_both_spins_per_A2": 32.5, "mean_speed_1e5_m_s": 10.5, "states_per_eV_and_atom": 0.604}, "TASK": {"rho_lambda_1e-16_ohm_m2": 9.53, "ballistic_conductance_1e15_S_m2": {"(001)": 0.796, "(110)": 0.776, "(111)": 0.771, "mean over all planes": 0.787}, "area_of_both_spins_per_A2": 32.1, "mean_speed_1e5_m_s": 10.8, "states_per_eV_and_atom": 0.579}, "HSE06": {"rho_lambda_1e-16_ohm_m2": 9.67, "ballistic_conductance_1e15_S_m2": {"(001)": 0.784, "(110)": 0.765, "(111)": 0.761, "mean over all planes": 0.776}, "area_of_both_spins_per_A2": 31.6, "mean_speed_1e5_m_s": 11.1, "states_per_eV_and_atom": 0.555}, "r²SCAN in VASP": {"rho_lambda_1e-16_ohm_m2": 9.11, "ballistic_conductance_1e15_S_m2": {"(001)": 0.834, "(110)": 0.755, "(111)": 0.704, "mean over all planes": 0.823}, "area_of_both_spins_per_A2": 33.6, "mean_speed_1e5_m_s": 9.44, "states_per_eV_and_atom": 0.698}}, "mean_rho_lambda": {"range_across_methods_as_percent_of_their_mean": 12.0, "over_copper's_in_the_same_functional": {"r²SCAN": 1.45, "PBEsol": 1.43, "RPBE": 1.44, "r²SCAN with spin–orbit coupling": 1.56, "LAK": 1.43, "TASK": 1.45, "HSE06": 1.47, "r²SCAN in VASP": 1.39}}, "sheets_in_r²SCAN_at_0_K_with_at_least_1_percent_of_the_area": [{"copies": 1, "form": "open", "percent_of_the_area": 84.0, "mean_speed_1e5_m_s": 10.4}, {"copies": 1, "form": "closed, around holes", "percent_of_the_area": 4.8, "mean_speed_1e5_m_s": 7.8}, {"copies": 1, "form": "closed, around holes", "percent_of_the_area": 2.1, "mean_speed_1e5_m_s": 10.8}, {"copies": 6, "form": "closed, around electrons", "percent_of_the_area": 8.3, "mean_speed_1e5_m_s": 5.76}], "percent_of_the_projected_states_within_0.1_eV_of_the_Fermi_level_in_r²SCAN": {"La s": 1, "La p": 1, "La d": 18, "La f": 9, "Sn s": 10, "Sn p": 59, "Sn d": 2}, "notes_on_the_results": {"doubts": ["Its lattice has imaginary harmonic phonons at 295 K in r²SCAN with spin–orbit coupling, of up to 2.4i meV. Whether the real crystal keeps this structure wasn't calculated."]}, "run_times": ["r²SCAN relaxation of the crystal, with a search for lower electronic states, in our DFT code (4 atoms): 17 s on 32 vCPUs (AMD EPYC).", "PBEsol relaxation of the crystal, with a search for lower electronic states, in our DFT code (4 atoms): 16 s on 32 vCPUs (AMD EPYC).", "RPBE relaxation of the crystal, with a search for lower electronic states, in our DFT code (4 atoms): 16 s on 32 vCPUs (AMD EPYC).", "r²SCAN Fermi surface, in our DFT code (4 atoms): 35 s on 16 vCPUs (Intel Xeon).", "PBEsol Fermi surface, in our DFT code (4 atoms): 9 s on 16 vCPUs (Intel Xeon 6975P-C).", "RPBE Fermi surface, in our DFT code (4 atoms): 8 s on 16 vCPUs (AMD EPYC 9755).", "r²SCAN with spin–orbit coupling Fermi surface, in our DFT code (4 atoms): 21 s on 16 vCPUs (Intel Xeon).", "LAK Fermi surface, in our DFT code (4 atoms): 34 s on 16 vCPUs (Intel Xeon).", "TASK Fermi surface, in our DFT code (4 atoms): 32 s on 16 vCPUs (Intel Xeon).", "HSE06 Fermi surface, in our DFT code (4 atoms): 14 s on 16 vCPUs (Intel Xeon)."]}